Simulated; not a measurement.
{"material": "C2/c ZnSiO₃(110) on Fm-3m HfO₂(111)", "family": "junctions of semiconductors and insulators", "design": {"substrate": "HfO2 Fm-3m", "film": "ZnSiO3", "fit": 1}, "method": "One abrupt interface between two stoichiometric slabs in vacuum, at 0 K, with the film strained to the substrate. Indices are on the axes of each space group's standard setting. Each crystal was relaxed beforehand in r²SCAN+rVV10 in VASP. The learned potential PET-MAD ranked its faces and endings, and with D3 chose the arrangement, and but for magnetic metals and some other magnets set the film's thinning and inner displacements and each slab's far face, which DFT holds as they are. r²SCAN+rVV10 in our DFT code (PAW, 480 eV, dipole correction) relaxed up to 6 Å on each side of the interface, and the same atoms of each slab alone, for up to three pairs of endings. The values are those of the pair with the highest work of separation less the cost of its two cuts, which is the potential's less what the bare slabs gain in DFT. Band edges are those of the unstrained bulk crystals in HSE06, plus any spin–orbit shift from r²SCAN in VASP, lined up by the atoms' potentials in each slab's middle, and followed to the interface along any field there.", "check_against_measurements": {"summary": "The valence offsets were compared with published measurements on 103 pairs, whatever face was measured, and the conduction offsets on 40, many of them derived from measured gaps. They were 0.91 and 0.93 eV off (root mean square). Half of the valence offsets were within 0.38 eV, but 19 missed by over 1 eV, and the worst by 3.9 eV. Sorted afterwards, those with a face that is said to be made neutral by a partly filled plane, or with a warning of a field, did no better than predicting no change, and those with a gap of over 6 eV were about 1.2 eV off. The work and the dipole are unchecked. About a fifth of the library was added after this comparison: most of its magnets, ordered alloys and semimetals, every crystal of over 24 atoms, and those with Pr, Nd or a noble gas.", "properties": {"valence offset": {"bar": "missed, with a mean error in a change of 0.92 eV, against a bar of 0.35 and 1.76 for predicting no change", "least_change_taken_as_resolved": "0.95 eV"}, "conduction offset": {"bar": "missed, with a mean error in a change of 0.70 eV, against a bar of 0.35 and 1.42 for predicting no change", "least_change_taken_as_resolved": "0.95 eV"}}}, "known_limit": "Our DFT code often warns that a k-mesh, which is shifted off Γ, lacks the crystal's symmetry. For 107 bulk crystals with that warning, the HSE06 gaps were within 0.1 eV of VASP's. Its effect on the slabs is untested.", "warnings": ["Nothing tests how far the two crystals would react in time, or whether this interface could be grown. Other faces, endings or oxygen contents can give very different values."], "caution": "Some of these results are doubtful; see the notes after them.", "substrate": {"formula": "HfO2", "space_group": "Fm-3m", "lattice_lengths_A": [5.038, 5.038, 5.038], "face": "(111)", "cells_in_the_ending": 1, "outer_planes_before_relaxing": "O, Hf at 0.7 Å, O at 1.5 Å, O at 2.9 Å", "on_the_relaxed_bare_face": "each element's outermost atom lies at a depth of 0.0 Å for O and 0.8 Å for Hf", "hse06_gap_eV": 5.43, "r2scan_rvv10_gap_without_spin_orbit_coupling_eV": 4.29, "spin_orbit_coupling_included": true, "bare_ionisation_energy_eV": 7.86, "bare_electron_affinity_eV": 2.43}, "film": {"formula": "ZnSiO3", "space_group": "C2/c", "lattice_lengths_A": [9.714, 9.108, 5.284], "face": "(110)", "cells_in_the_ending": 1, "outer_planes_before_relaxing": "O, ZnO at 0.5 Å, ZnSiO at 1.2 Å, O at 1.9 Å", "on_the_relaxed_bare_face": "each element's outermost atom lies at a depth of 0.0 Å for O, 0.6 Å for Zn and 1.0 Å for Si", "note": "The lattice lengths are the unstrained crystal's, and the bare levels the strained film's.", "hse06_gap_eV": 5.55, "r2scan_rvv10_gap_without_spin_orbit_coupling_eV": 4.15, "spin_orbit_coupling_included": true, "bare_ionisation_energy_eV": 9.31, "bare_electron_affinity_eV": 3.76}, "fit": "2 cells of ZnSiO₃(110) on 6 of HfO₂(111), with [1-12] along [10-1], in 65.9 Å² and 246 atoms; the film is strained by +1.1% and −4.0% in the plane and +1.2% along its normal", "values": {"valence_offset_eV": -1.22, "conduction_offset_eV": -1.1, "work_of_separation_J_per_m2": 1.35, "shortest_distance_across_A": 1.9, "interface_dipole_eV": 0.23, "alignment": "staggered (type II), with the lower conduction edge in ZnSiO₃ and the higher valence edge in HfO₂"}, "standard_errors": {}, "definitions": {"valence_offset_eV": "The film's valence edge less the substrate's.", "conduction_offset_eV": "The film's conduction edge less the substrate's.", "work_of_separation_J_per_m2": "The energy to part the interface into two relaxed slabs, with the film still strained.", "shortest_distance_across_A": "The shortest distance between an atom of the substrate and one of the film.", "interface_dipole_eV": "How far joining raises the film's levels against the substrate's, from where a common vacuum level puts them."}, "search": ["the learned potential PET-MAD, with D3's dispersion, relaxed 32 placings, and has a work of separation of 1.36 J/m² for this one", "HfO₂ ends, before relaxing and in one cell of its face, in O, Hf at 0.7 Å, O at 1.5 Å, O at 2.9 Å", "ZnSiO₃ ends, before relaxing and in one cell of its face, in O, ZnO at 0.5 Å, ZnSiO at 1.2 Å, O at 1.9 Å"], "other_endings": [], "bonding": "shortest distance across 1.90 Å (Zn–O, the film's atom first); contacts within 1.17 times their covalent radii and 0.7 Å of both atoms' shortest: Zn–O 4.5 per nm² at 1.90–2.02 Å, O–Hf 4.5 per nm² at 2.09–2.23 Å", "structure": {"cell_A": [[-7.125, 0.0, 0.0], [1.781, -9.255, 0.0], [0.0, 0.0, 53.76]], "symbols": "O Hf O O Hf O O Hf O O Hf O O Hf O O Hf O O Hf O O Hf O O Hf O O Hf O O Hf O O Hf O O Hf O O Hf O O Hf O O Hf O O Hf O O Hf O O Hf O O Hf O O Hf O O Hf O O Hf O O Hf O O Hf O O Hf O O Hf O O Hf O O Hf O O Hf O O Hf O O Hf O O Hf O O Hf O O Hf O O Hf O O Hf O O Hf O O Hf O O Hf O O Hf O O Hf O O Zn O O Si Zn O O O Si Si O O O Zn Si O O Zn O O Zn O O Si Zn O O O Si Si O O O Zn Si O O Zn O O Zn O O Si Zn O O O Si Si O O O Zn Si O O Zn O O Zn O O Si Zn O O O Si Si O O O Zn Si O O Zn O O Zn O O Si Zn O O O Si Si O O O Zn Si O O Zn O O Zn O O Si Zn O O O Si Si O O O Zn Si O O Zn O", "substrate_atoms": 126, "positions_from_the_learned_potential_A": [[-3.56, -4.11, 7.06], [-3.57, -6.18, 7.86], [-1.78, -5.14, 8.59], [-3.56, -6.17, 9.99], [-1.79, -5.14, 10.73], [-3.56, -4.12, 11.46], [-1.78, -5.14, 12.93], [-3.56, -4.11, 13.66], [-3.56, -6.17, 14.38], [-3.56, -4.11, 15.84], [-3.56, -6.17, 16.56], [-1.78, -5.14, 17.29], [-3.56, -6.17, 18.75], [-1.78, -5.14, 19.47], [-3.56, -4.11, 20.2], [-1.67, -5.26, 21.73], [-3.51, -4.07, 22.36], [-3.66, -6.07, 23.03], [-3.11, -4.15, 24.47], [-3.44, -6.02, 25.11], [-1.64, -5.44, 26.15], [-5.34, -1.03, 7.06], [-5.35, -3.09, 7.86], [-3.56, -2.06, 8.59], [-5.34, -3.09, 9.99], [-3.57, -2.06, 10.73], [-5.34, -1.03, 11.46], [-3.56, -2.06, 12.93], [-5.34, -1.03, 13.66], [-5.34, -3.09, 14.38], [-5.34, -1.03, 15.84], [-5.34, -3.09, 16.56], [-3.56, -2.06, 17.29], [-5.34, -3.09, 18.75], [-3.56, -2.06, 19.47], [-5.34, -1.03, 20.2], [-3.69, -2.06, 21.6], [-5.3, -1.02, 22.4], [-5.24, -3.11, 23.32], [-5.41, -0.8, 24.6], [-5.39, -2.98, 25.36], [-3.62, -2.15, 25.88], [0.0, -4.11, 7.06], [-0.0, -6.18, 7.86], [-5.34, -5.14, 8.59], [0.0, -6.17, 9.99], [-5.35, -5.14, 10.73], [-0.0, -4.12, 11.46], [-5.34, -5.14, 12.93], [0.0, -4.11, 13.66], [-0.0, -6.17, 14.38], [0.0, -4.11, 15.84], [-0.0, -6.17, 16.56], [-5.34, -5.14, 17.29], [-0.0, -6.17, 18.75], [-5.34, -5.14, 19.47], [0.0, -4.11, 20.2], [-5.44, -5.12, 21.65], [-0.01, -4.11, 22.42], [0.07, -6.31, 23.37], [-0.13, -4.05, 24.59], [0.24, -6.15, 25.45], [-5.21, -4.98, 25.96], [-1.78, -1.03, 7.06], [-1.78, -3.09, 7.86], [0.0, -2.06, 8.59], [-1.78, -3.09, 9.99], [-0.01, -2.06, 10.73], [-1.78, -1.03, 11.46], [-0.0, -2.06, 12.93], [-1.78, -1.03, 13.66], [-1.78, -3.09, 14.38], [-1.78, -1.03, 15.84], [-1.78, -3.09, 16.56], [-0.0, -2.06, 17.29], [-1.78, -3.09, 18.75], [0.0, -2.06, 19.47], [-1.78, -1.03, 20.2], [0.18, -2.08, 21.69], [-1.74, -1.05, 22.34], [-1.77, -3.03, 22.71], [-1.67, -1.28, 24.65], [-1.74, -3.14, 25.64], [0.14, -2.06, 26.25], [-1.78, -7.2, 7.06], [-3.57, -0.01, 7.86], [0.0, -8.23, 8.59], [-3.56, -0.0, 9.99], [-0.01, -8.23, 10.73], [-1.78, -7.2, 11.46], [-0.0, -8.23, 12.93], [-1.78, -7.2, 13.66], [-1.78, -9.26, 14.38], [-1.78, -7.2, 15.84], [-3.56, -0.0, 16.56], [-0.0, -8.23, 17.29], [-3.56, -0.0, 18.75], [0.0, -8.23, 19.47], [-1.78, -7.2, 20.2], [-0.02, -8.14, 21.6], [-1.76, -7.26, 22.43], [-3.41, -0.13, 23.09], [-2.22, -7.47, 24.5], [-3.46, -0.14, 25.27], [-0.06, -8.21, 25.63], [-5.34, -7.2, 7.06], [-0.0, -0.01, 7.86], [-3.56, -8.23, 8.59], [0.0, -0.0, 9.99], [-3.57, -8.23, 10.73], [-5.34, -7.2, 11.46], [-3.56, -8.23, 12.93], [-5.34, -7.2, 13.66], [1.78, -9.26, 14.38], [-5.34, -7.2, 15.84], [-0.0, -0.0, 16.56], [-3.56, -8.23, 17.29], [-0.0, -0.0, 18.75], [-3.56, -8.23, 19.47], [-5.34, -7.2, 20.2], [-3.54, -8.26, 21.75], [-5.37, -7.19, 22.39], [1.64, -9.2, 23.13], [-5.04, -7.29, 24.8], [-0.12, -0.06, 25.31], [-2.35, -9.01, 27.12], [-2.76, -8.26, 46.7], [-1.14, -2.19, 46.09], [-2.16, -0.46, 46.27], [-6.89, -1.09, 45.22], [-1.74, -8.99, 45.74], [-3.52, -4.14, 45.05], [-4.25, -0.81, 44.74], [-2.07, -2.98, 44.48], [-0.96, -7.83, 44.72], [-5.64, -1.59, 44.38], [-2.13, -2.49, 42.95], [-1.92, -0.85, 42.93], [-5.86, -1.33, 42.79], [-3.61, -2.99, 42.45], [-4.6, -0.22, 41.91], [0.13, -8.94, 41.8], [-1.11, -3.09, 41.84], [-1.3, -8.53, 41.24], [-2.21, -6.72, 41.06], [-3.35, -4.92, 40.65], [-5.28, -0.94, 40.11], [-1.97, -3.78, 39.69], [-2.87, -1.97, 39.52], [-3.04, -7.38, 39.02], [-4.3, -1.51, 38.94], [-1.34, -1.01, 38.86], [-5.02, -2.78, 38.22], [-2.71, -4.61, 37.91], [-3.99, -0.3, 37.87], [-2.07, -7.92, 37.84], [-3.01, -4.08, 36.42], [-2.87, -2.45, 36.38], [-2.38, -7.39, 36.34], [-0.06, -9.22, 36.03], [-5.52, -1.74, 35.4], [-2.57, -1.24, 35.32], [-2.04, -4.63, 35.24], [-3.99, -0.78, 34.74], [-3.12, -8.23, 34.56], [-1.59, -1.81, 34.15], [-1.73, -7.09, 33.61], [-2.88, -5.29, 33.19], [-3.76, -3.49, 33.06], [-3.95, -8.93, 32.49], [-5.17, -3.03, 32.48], [-2.26, -2.49, 32.35], [-1.47, -8.89, 31.7], [-1.09, -1.3, 31.41], [-4.82, -1.85, 31.4], [-4.75, -0.21, 31.33], [-1.3, -1.0, 29.84], [-3.68, -4.3, 29.67], [-3.23, -9.03, 29.82], [-2.72, -1.74, 29.48], [-1.74, -8.24, 28.74], [-3.34, -3.03, 28.69], [-0.04, -1.52, 29.02], [-4.83, -2.64, 28.15], [-5.61, -0.66, 28.08], [-2.19, -3.48, 27.65], [-0.09, -3.64, 46.7], [-3.81, -6.82, 46.09], [-4.83, -5.09, 46.27], [-2.44, -5.72, 45.22], [-6.19, -4.36, 45.74], [0.93, -8.76, 45.05], [0.2, -5.44, 44.74], [-4.74, -7.61, 44.48], [-5.42, -3.21, 44.72], [-1.18, -6.22, 44.38], [-4.8, -7.11, 42.95], [-4.59, -5.48, 42.93], [-1.41, -5.95, 42.79], [0.84, -7.62, 42.45], [-0.15, -4.85, 41.91], [-4.32, -4.31, 41.8], [-3.78, -7.72, 41.84], [-5.75, -3.9, 41.24], [-6.66, -2.09, 41.06], [-0.68, -0.29, 40.65], [-0.82, -5.57, 40.11], [-4.64, -8.41, 39.69], [-5.55, -6.6, 39.52], [-0.37, -2.75, 39.02], [0.16, -6.13, 38.94], [-4.02, -5.64, 38.86], [-0.57, -7.41, 38.22], [1.74, -9.24, 37.91], [0.46, -4.93, 37.87], [0.6, -3.3, 37.84], [1.44, -8.71, 36.42], [-5.54, -7.08, 36.38], [0.3, -2.77, 36.34], [-4.52, -4.6, 36.03], [-1.07, -6.37, 35.4], [-5.24, -5.87, 35.32], [-6.49, -0.0, 35.24], [0.46, -5.41, 34.74], [-0.44, -3.6, 34.56], [-4.26, -6.43, 34.15], [-6.18, -2.46, 33.61], [-0.2, -0.66, 33.19], [0.66, -8.13, 33.09], [-1.28, -4.24, 32.42], [-0.74, -7.66, 32.46], [-4.95, -7.18, 32.39], [-5.88, -4.28, 31.7], [-3.61, -6.18, 31.49], [-0.3, -6.47, 31.42], [-0.25, -4.85, 31.34], [-3.67, -5.93, 29.9], [0.24, -8.65, 29.32], [-0.44, -4.42, 29.79], [-5.02, -6.69, 29.38], [-6.3, -3.22, 29.15], [1.21, -7.6, 28.38], [-2.4, -6.46, 29.07], [0.22, -6.56, 27.64], [-1.25, -5.26, 28.13], [-5.11, -8.52, 27.33]], "relaxed_positions_A": [[-3.56, -4.11, 7.06], [-3.57, -6.18, 7.86], [-1.78, -5.14, 8.59], [-3.56, -6.17, 9.99], [-1.79, -5.14, 10.73], [-3.56, -4.12, 11.46], [-1.78, -5.14, 12.93], [-3.56, -4.11, 13.66], [-3.56, -6.17, 14.38], [-3.56, -4.11, 15.84], [-3.56, -6.17, 16.56], [-1.78, -5.14, 17.29], [-3.56, -6.17, 18.75], [-1.78, -5.14, 19.47], [-3.56, -4.11, 20.2], [-1.67, -5.26, 21.74], [-3.51, -4.07, 22.36], [-3.67, -6.07, 23.03], [-3.1, -4.16, 24.46], [-3.44, -6.02, 25.11], [-1.64, -5.45, 26.15], [-5.34, -1.03, 7.06], [-5.35, -3.09, 7.86], [-3.56, -2.06, 8.59], [-5.34, -3.09, 9.99], [-3.57, -2.06, 10.73], [-5.34, -1.03, 11.46], [-3.56, -2.06, 12.93], [-5.34, -1.03, 13.66], [-5.34, -3.09, 14.38], [-5.34, -1.03, 15.84], [-5.34, -3.09, 16.56], [-3.56, -2.06, 17.29], [-5.34, -3.09, 18.75], [-3.56, -2.06, 19.47], [-5.34, -1.03, 20.2], [-3.69, -2.06, 21.6], [-5.3, -1.02, 22.4], [-5.23, -3.11, 23.32], [-5.41, -0.8, 24.6], [-5.39, -2.98, 25.36], [-3.61, -2.16, 25.87], [0.0, -4.11, 7.06], [-0.0, -6.18, 7.86], [-5.34, -5.14, 8.59], [0.0, -6.17, 9.99], [-5.35, -5.14, 10.73], [-0.0, -4.12, 11.46], [-5.34, -5.14, 12.93], [0.0, -4.11, 13.66], [0.0, -6.17, 14.38], [0.0, -4.11, 15.84], [0.0, -6.17, 16.56], [-5.34, -5.14, 17.29], [0.0, -6.17, 18.75], [-5.34, -5.14, 19.47], [0.0, -4.11, 20.2], [-5.44, -5.12, 21.65], [-0.01, -4.11, 22.42], [0.07, -6.31, 23.37], [-0.13, -4.05, 24.59], [0.25, -6.16, 25.44], [-5.21, -4.98, 25.96], [-1.78, -1.03, 7.06], [-1.78, -3.09, 7.86], [0.0, -2.06, 8.59], [-1.78, -3.09, 9.99], [-0.01, -2.06, 10.73], [-1.78, -1.03, 11.46], [0.0, -2.06, 12.93], [-1.78, -1.03, 13.66], [-1.78, -3.09, 14.38], [-1.78, -1.03, 15.84], [-1.78, -3.09, 16.56], [0.0, -2.06, 17.29], [-1.78, -3.09, 18.75], [0.0, -2.06, 19.47], [-1.78, -1.03, 20.2], [0.17, -2.07, 21.7], [-1.74, -1.06, 22.34], [-1.77, -3.04, 22.71], [-1.66, -1.28, 24.64], [-1.74, -3.14, 25.64], [0.14, -2.06, 26.27], [-1.78, -7.2, 7.06], [-3.57, -0.01, 7.86], [0.0, -8.23, 8.59], [-3.56, -0.0, 9.99], [-0.01, -8.23, 10.73], [-1.78, -7.2, 11.46], [0.0, -8.23, 12.93], [-1.78, -7.2, 13.66], [-1.78, -9.26, 14.38], [-1.78, -7.2, 15.84], [-3.56, 0.0, 16.56], [0.0, -8.23, 17.29], [-3.56, 0.0, 18.75], [0.0, -8.23, 19.47], [-1.78, -7.2, 20.2], [-0.02, -8.15, 21.6], [-1.76, -7.26, 22.43], [-3.41, -0.13, 23.1], [-2.22, -7.47, 24.49], [-3.46, -0.14, 25.27], [-0.06, -8.21, 25.61], [-5.34, -7.2, 7.06], [-0.0, -0.01, 7.86], [-3.56, -8.23, 8.59], [0.0, -0.0, 9.99], [-3.57, -8.23, 10.73], [-5.34, -7.2, 11.46], [-3.56, -8.23, 12.93], [-5.34, -7.2, 13.66], [1.78, -9.26, 14.38], [-5.34, -7.2, 15.84], [0.0, 0.0, 16.56], [-3.56, -8.23, 17.29], [0.0, 0.0, 18.75], [-3.56, -8.23, 19.47], [-5.34, -7.2, 20.2], [-3.54, -8.26, 21.75], [-5.36, -7.2, 22.39], [1.64, -9.2, 23.13], [-5.04, -7.29, 24.81], [-0.12, -0.06, 25.3], [-2.35, -9.01, 27.12], [-2.76, -8.27, 46.7], [-1.14, -2.2, 46.09], [-2.15, -0.46, 46.27], [-6.89, -1.09, 45.22], [-1.74, -8.99, 45.73], [-3.52, -4.14, 45.05], [-4.25, -0.81, 44.74], [-2.07, -2.98, 44.47], [-0.96, -7.84, 44.72], [-5.63, -1.59, 44.37], [-2.13, -2.49, 42.94], [-1.92, -0.86, 42.92], [-5.86, -1.33, 42.79], [-3.61, -3.0, 42.44], [-4.6, -0.23, 41.91], [0.14, -8.94, 41.8], [-1.11, -3.09, 41.84], [-1.3, -8.53, 41.24], [-2.21, -6.72, 41.06], [-3.35, -4.93, 40.65], [-5.28, -0.95, 40.1], [-1.97, -3.78, 39.69], [-2.87, -1.97, 39.51], [-3.04, -7.38, 39.02], [-4.3, -1.51, 38.94], [-1.34, -1.01, 38.86], [-5.02, -2.78, 38.22], [-2.71, -4.62, 37.91], [-3.99, -0.3, 37.87], [-2.07, -7.93, 37.84], [-3.01, -4.08, 36.42], [-2.87, -2.45, 36.38], [-2.37, -7.4, 36.34], [-0.06, -9.23, 36.03], [-5.52, -1.74, 35.39], [-2.56, -1.25, 35.32], [-2.04, -4.63, 35.24], [-3.99, -0.79, 34.74], [-3.11, -8.23, 34.56], [-1.59, -1.81, 34.15], [-1.73, -7.09, 33.6], [-2.87, -5.29, 33.19], [-3.75, -3.49, 33.07], [-3.95, -8.93, 32.5], [-5.17, -3.04, 32.47], [-2.26, -2.49, 32.34], [-1.48, -8.91, 31.71], [-1.09, -1.3, 31.42], [-4.83, -1.86, 31.39], [-4.75, -0.22, 31.33], [-1.31, -0.99, 29.84], [-3.68, -4.29, 29.69], [-3.24, -9.03, 29.83], [-2.72, -1.73, 29.48], [-1.75, -8.23, 28.74], [-3.35, -3.02, 28.69], [-0.04, -1.51, 29.03], [-4.83, -2.64, 28.14], [-5.61, -0.65, 28.08], [-2.19, -3.48, 27.65], [-0.08, -3.64, 46.7], [-3.81, -6.82, 46.09], [-4.83, -5.09, 46.27], [-2.44, -5.72, 45.22], [-6.19, -4.36, 45.73], [0.93, -8.77, 45.05], [0.2, -5.44, 44.74], [-4.74, -7.61, 44.47], [-5.42, -3.21, 44.72], [-1.18, -6.22, 44.37], [-4.8, -7.12, 42.94], [-4.59, -5.48, 42.92], [-1.41, -5.96, 42.79], [0.84, -7.62, 42.44], [-0.15, -4.85, 41.91], [-4.32, -4.32, 41.8], [-3.78, -7.72, 41.84], [-5.75, -3.9, 41.24], [-6.66, -2.09, 41.06], [-0.68, -0.3, 40.65], [-0.82, -5.58, 40.1], [-4.64, -8.41, 39.69], [-5.55, -6.6, 39.51], [-0.37, -2.75, 39.02], [0.16, -6.14, 38.94], [-4.02, -5.64, 38.86], [-0.57, -7.41, 38.22], [1.75, -9.24, 37.91], [0.46, -4.93, 37.87], [0.6, -3.3, 37.84], [1.45, -8.71, 36.42], [-5.54, -7.08, 36.38], [0.3, -2.77, 36.34], [-4.51, -4.6, 36.03], [-1.06, -6.37, 35.39], [-5.24, -5.87, 35.32], [-6.49, -0.0, 35.24], [0.46, -5.41, 34.74], [-0.44, -3.6, 34.56], [-4.26, -6.44, 34.15], [-6.18, -2.46, 33.6], [-0.2, -0.67, 33.19], [0.67, -8.13, 33.08], [-1.28, -4.25, 32.42], [-0.74, -7.67, 32.46], [-4.95, -7.18, 32.39], [-5.88, -4.3, 31.72], [-3.61, -6.18, 31.49], [-0.31, -6.48, 31.42], [-0.24, -4.86, 31.33], [-3.67, -5.92, 29.9], [0.24, -8.64, 29.33], [-0.43, -4.42, 29.79], [-5.02, -6.67, 29.38], [-6.31, -3.21, 29.13], [1.2, -7.59, 28.38], [-2.4, -6.45, 29.08], [0.21, -6.57, 27.64], [-1.25, -5.26, 28.12], [-5.11, -8.51, 27.33]], "largest_force_eV_per_A": 0.068}, "notes_on_the_results": {"warnings": ["The joined cell has rearranged, moving an atom of O in HfO₂ by 1.8 Å, and another search could end elsewhere.", "The crystals have begun to react or mix, and the values include that. These atoms have lost at least half of their shortest bonds to their own crystal, and are bonded to the other: 1 O of HfO₂ (from Hf to Zn)."]}, "run_times": ["structure search with the learned potential PET-MAD and D3 (246 atoms): 914 s on 16 vCPUs (AMD EPYC).", "r²SCAN+rVV10 potentials and edges of a bulk crystal in our DFT code, 2 runs (3 to 20 atoms): 7 s each on 16 vCPUs (AMD EPYC, Intel Xeon).", "HSE06 band edges of a bulk crystal in our DFT code, 2 runs (3 to 20 atoms): 8 to 13 s each on 16 vCPUs (AMD EPYC, Intel Xeon).", "r²SCAN+rVV10 relaxation of a slab in our DFT code, 3 runs (120 to 246 atoms): 54 to 306 s each on 16 vCPUs (AMD EPYC).", "r²SCAN+rVV10 single point of a slab in our DFT code, 3 runs (120 to 246 atoms): 55 to 579 s each on 16 vCPUs (AMD EPYC, Intel Xeon)."]}